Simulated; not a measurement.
{"film": "amorphous In–Zn oxide (In:Zn = 1:1)", "defect": "an oxygen vacancy", "series": "Oxygen vacancies in amorphous In–Zn oxide (In:Zn = 1:1), from site to site", "method": "Plane-wave PAW DFT in our DFT code, at the one k-point (¼, ¼, ¼) and at the film's own fixed lattice. r²SCAN found the structures, with the middle of a smooth cutoff at 330 eV in the searches and then at 540 eV. HSE06, DD-PBE0 and HISS are single points at those structures, at 510 eV. DD-PBE0 has 1/ε∞ = 0.248 of exact exchange, by the film's calculated ε∞, and HISS is a double range-separated hybrid. An even number of electrons was relaxed without spin, and then tested for a lower magnetic state in r²SCAN, but in the hybrids only at saddles with a narrow gap. \"HSE06, relaxed\" is no single point, but has each structure converged again in HSE06. At each charge DFT relaxed starting structures about the site, and for a full shell that stayed there a learned potential proposed more. The lowest form at the site was taken, which needn't be the lowest in the cell. Where hops were searched, it then settled, step by step, into any lower minimum that it reaches with its electrons kept, either over less than 0.2 eV or, if that minimum is no hop away, by a way no higher than its lowest hop. Values are for the settled form unless they say otherwise. A vacancy lies at that O site of the perfect film which is left over when all O are matched to those by the least movement, so it can move while trapped electrons stay on some of the same metals. An ionised one often settles at another site, and its main level then includes that move. Annealing, which wasn't done, would let an ionised one find lower sites and the glass close up further about it, and so raise its levels. A hop moves an O or H by over 1.5 Å to another site, or changes what an H is bonded to. It keeps any trapped electrons at every minimum and saddle on its way, and in r²SCAN has a barrier back of at least 0.15 eV. Its barrier is r²SCAN's highest saddle over the start, with no zero-point energy or correction for images. Where it has several, those within 0.1 eV of that one were tested too, and some lower ones, as where its prefactor is large. Its rate adds the waiting time over any of them that lengthens the wait by a quarter or more in some method. An untested one may still be the slowest. A rate is along that one way, and counts no time in any minimum but the start. A hop's end may fall further. A single hop may be undone, so these aren't the activation energies of diffusion. Climbing-image nudged elastic bands (NEBs) ran towards the likeliest neighbouring minima. A saddle was sought at each hump, and any that converged was relaxed down both sides, until saddles, or NEBs with no hump, joined the two ends, or a few rounds had run. The lowest hops found are given, with each sort of end in turn. Rates are from harmonic transition-state theory with quantum modes and no thermal expansion, times Skodje and Truhlar's tunnelling factor for a parabolic barrier. A prefactor is one saddle's rate divided by exp(−barrier/kT), so it includes the zero-point energy, which the barrier leaves out. Every method's rate has r²SCAN's prefactor, in which any other mode within 15 cm⁻¹ of zero counts as 15. The modes are the whole cell's, at the lower cutoff. Structures and charges are r²SCAN's. In, Ga and Zn count as bonded to O within 2.65, 2.35 and 2.5 Å, and to H within 2.45, 2.2 and 2.25. A bond to O is broken or made if it passes that by 0.15 Å on both sides. Coordinates are in Å from the O, the vacant site, the H or the middle of two H.", "film's_making": "The film is modelled by 7 cubic, periodic and stoichiometric cells of 162 atoms, with no surface and no hydrogen of their own. A learned potential cooled each from a melt, at 10 K/ps from 1,900 to 700 K, at no pressure. 5 more of this film's cells were dropped for beginning to crystallise. r²SCAN relaxed the cells to zero pressure, though a cube keeps a shear stress of about 1 GPa, and aged them: it put a vacancy (neutral, and +2) or a proton at each O, or a hydride beside each metal atom, relaxed, undid that and relaxed again, and kept any form that was over 0.04 eV lower with no O–O or metal–metal bond. A wider search can still find lower ones. A sputtered or ALD film isn't made so, and its structure may differ.", "known_errors": "At 34 sites r²SCAN's search was repeated with twice the effort and another seed. Of their 50 lowest barriers, 37 stayed within 0.05 eV. The rest moved by a median of 24%, and three several-fold, mostly as the defect began in another form. At the full cutoff and with opposite finite differences, 12 hops' r²SCAN prefactors moved by 0.08 of a decade (root mean square; 20%), but the harmonic approximation itself wasn't tested. Converged again in cells eight times as large, in r²SCAN at the lower cutoff, 61 barriers moved by 0.10 eV (root mean square; 12% of their mean), and most where the defect rearranges the film widely. Nine more had saddles whose filled level lay over r²SCAN's conduction edge or within 0.3 eV of it, and at least four of those ionised. Even with their electrons kept at the defect, the nine fell by 25% on average (17% in HSE06 at those structures), and two by over 75%. At the same structures, 31 r²SCAN barriers differed in VASP by 0.05 eV (root mean square; 6%). Against the RPA at the same structures, 36 barriers of defects with H were on average 12% lower in r²SCAN, and 7 to 8% in HSE06 and DD-PBE0, while HISS's scattered by 12%. For 24 of bare vacancies, the root mean square difference was 5% in HSE06 and DD-PBE0, 10% in r²SCAN and 14% in HISS. ", "lab_check": "We found no measured barrier or rate that is known to be this defect's, so these values are unchecked. Models of films' anneals and transistors' drift that were built on like calculations have missed their tests against measurements.", "cell": {"atoms": "In36 Zn36 O90", "side_Å": 12.79, "film's_density_g/cm³": 6.32}, "site": "cell 5, site 105 (InZn2), an O that was chosen at random, apart from its cell's others", "charges": [{"charge": "+2", "start": {"vacant_O_site_in_the_perfect_film": {"its_metals_(and_how_many_O_each_has)": "Zn at 1.87 Å (4 O), Zn at 1.95 Å (4 O), In at 2.03 Å (5 O)", "Bader_charge_e": -1.24, "electron's_potential_energy_over_the_mean_at_O_eV": 0.32}}, "search": "11 relaxations at neighbouring places, 37 NEBs and 38 saddles", "hops": [{"hop": "the vacancy moves", "saddles_on_the_way": 2, "film's_change": {"furthest_move": "O by 1.95 Å", "move_over_0.5_Å": "7 O and 1 Zn", "bonds_broken": "4 In–O and 3 Zn–O", "bonds_made": "1 In–O and 4 Zn–O"}, "saddle": {"its_unstable_mode_moves_most": "O", "moving_O's_metals": "Zn at 1.89 Å (4 O), In at 2.03 Å (4 O)", "atoms_within_3.5_Å_of_the_moving_O_xyz": "O 0.00 0.00 0.00; Zn -0.32 1.54 -1.04; In -1.29 -1.36 0.79; Zn 2.09 -1.09 -1.00; O 2.84 0.23 0.15; In 2.25 0.58 2.08; O -1.77 -0.40 2.55; O -1.76 0.95 -2.41; O 1.05 -2.53 -1.65; O 0.00 -2.87 1.41; O 1.34 2.50 -1.70; Zn -2.44 -0.75 -2.26", "imaginary_wavenumber_cm⁻¹": 70}, "end": {"metals_about_the_emptied_site": "In3Zn"}, "end_over_the_start_eV": {"r²SCAN": -0.24, "HSE06": -0.38, "DD-PBE0": -0.38, "HISS": -0.58, "HSE06, relaxed": -0.38}, "barrier_eV": {"r²SCAN": 0.37, "HSE06": 0.23, "DD-PBE0": 0.24, "HISS": 0.07, "HSE06, relaxed": 0.23}, "barrier's_range_across_methods": {"eV": 0.3, "percent_of_their_mean": 130}, "zero-point_change_eV": 0.04, "rates": {"100 °C": {"prefactor_THz": 0.87, "log10_of_the_rate_per_second": {"r²SCAN": 7.0, "HSE06": 8.8, "DD-PBE0": 8.8, "HISS": 11.0, "HSE06, relaxed": 8.8}, "range_in_decades": 4.0}, "250 °C": {"prefactor_THz": 1.1, "log10_of_the_rate_per_second": {"r²SCAN": 8.5, "HSE06": 9.8, "DD-PBE0": 9.8, "HSE06, relaxed": 9.8}, "range_in_decades": 1.3}, "400 °C": {"prefactor_THz": 1.2, "log10_of_the_rate_per_second": {"r²SCAN": 9.3, "HSE06": 10.3, "DD-PBE0": 10.3, "HSE06, relaxed": 10.3}, "range_in_decades": 1.0}}, "notes": ["No rate is given where the highest saddle counted, with its zero-point energy, is under 2kT, or where it would pass kT/h, as the theory then fails."]}, {"hop": "the vacancy moves", "saddles_on_the_way": 4, "at_the_highest": "a rearrangement on the way", "film's_change": {"furthest_move": "O by 2.87 Å", "move_over_0.5_Å": "10 O, 2 Zn and 2 In", "bonds_broken": "5 In–O and 5 Zn–O", "bonds_made": "4 In–O and 5 Zn–O"}, "saddle": {"its_unstable_mode_moves_most": "Zn", "moving_O's_metals": "Zn at 1.95 Å (4 O), Zn at 1.96 Å (4 O), Zn at 1.97 Å (4 O)", "atoms_within_3.5_Å_of_the_moving_O_xyz": "O 0.00 0.00 0.00; Zn -0.58 -0.28 1.84; Zn 1.86 -0.50 0.36; Zn -0.84 -0.43 -1.73; Zn -1.52 1.96 -0.95; O -1.12 -2.66 0.29; O 0.60 0.36 -2.90; O 2.98 0.94 -0.42; In 0.36 -2.93 -1.14; O -2.58 0.51 -1.83; O 0.60 0.99 2.99; O 2.20 -2.33 -0.34; O -1.80 2.74 0.74; O -2.11 0.69 2.61; Zn 2.39 1.08 -2.29; O -0.05 -1.84 2.97", "imaginary_wavenumber_cm⁻¹": 61}, "end": {"metals_about_the_emptied_site": "InZn3"}, "end_over_the_start_eV": {"r²SCAN": 0.0, "HSE06": -0.18, "DD-PBE0": -0.18, "HISS": -0.4, "HSE06, relaxed": -0.16}, "barrier_eV": {"r²SCAN": 0.7, "HSE06": 0.63, "DD-PBE0": 0.64, "HISS": 0.6, "HSE06, relaxed": 0.55}, "barrier's_range_across_methods": {"eV": 0.15, "percent_of_their_mean": 24}, "zero-point_change_eV": 0.02, "other_saddles_that_slow_it": [{"over_r²SCAN's_highest_eV": {"r²SCAN": -0.06, "HSE06": -0.02, "DD-PBE0": -0.03, "HISS": -0.02}, "imaginary_wavenumber_cm⁻¹": 82, "zero-point_change_eV": 0.0, "prefactor_THz": {"100 °C": 8.5, "250 °C": 9.2, "400 °C": 9.5}}, {"over_r²SCAN's_highest_eV": {"r²SCAN": -0.08, "HSE06": -0.33, "DD-PBE0": -0.33, "HISS": -0.71}, "imaginary_wavenumber_cm⁻¹": 59, "zero-point_change_eV": 0.12, "prefactor_THz": {"100 °C": 0.0049, "250 °C": 0.0086, "400 °C": 0.011}}], "rates": {"100 °C": {"prefactor_THz": 3.8, "log10_of_the_rate_per_second": {"r²SCAN": 1.3, "HSE06": 3.9, "DD-PBE0": 3.9, "HISS": 4.3, "HSE06, relaxed": 5.0}, "range_in_decades": 3.7}, "250 °C": {"prefactor_THz": 4.2, "log10_of_the_rate_per_second": {"r²SCAN": 3.9, "HSE06": 6.3, "DD-PBE0": 6.3, "HISS": 6.7, "HSE06, relaxed": 7.1}, "range_in_decades": 3.2}, "400 °C": {"prefactor_THz": 4.4, "log10_of_the_rate_per_second": {"r²SCAN": 5.4, "HSE06": 7.5, "DD-PBE0": 7.4, "HISS": 8.0, "HSE06, relaxed": 8.1}, "range_in_decades": 2.7}}, "notes": ["Its rates count the other saddles given too, while the barrier and the prefactor beside them are those of r²SCAN's highest alone. A height over it is from single points at both saddles, as the search left them, with spin tested only at a narrow gap. Relaxed HSE06 takes HSE06's."]}, {"hop": "the vacancy moves", "saddles_on_the_way": 1, "film's_change": {"furthest_move": "O by 1.72 Å", "move_over_0.5_Å": "3 O and 2 Zn", "bonds_broken": "3 Zn–O", "bonds_made": "2 In–O and 2 Zn–O"}, "saddle": {"its_unstable_mode_moves_most": "O", "moving_O's_metals": "Zn at 1.82 Å (4 O), Zn at 1.92 Å (4 O)", "atoms_within_3.5_Å_of_the_moving_O_xyz": "O 0.00 0.00 0.00; Zn -1.43 -0.97 -0.57; Zn 0.67 1.52 0.98; Zn -0.04 1.03 -2.37; In -0.30 -1.29 2.37; O 0.85 0.58 2.80; O -0.65 2.98 0.83; O 2.23 2.33 0.01; O -3.04 -0.96 0.78; O 2.03 -2.72 -0.01; O -1.70 -2.84 -0.80", "imaginary_wavenumber_cm⁻¹": 244}, "end": {"metals_about_the_emptied_site": "Zn4"}, "end_over_the_start_eV": {"r²SCAN": 0.17, "HSE06": 0.14, "DD-PBE0": 0.14, "HISS": 0.03, "HSE06, relaxed": 0.15}, "barrier_eV": {"r²SCAN": 0.8, "HSE06": 0.85, "DD-PBE0": 0.85, "HISS": 0.9, "HSE06, relaxed": 0.86}, "barrier's_range_across_methods": {"eV": 0.1, "percent_of_their_mean": 12}, "zero-point_change_eV": -0.02, "rates": {"100 °C": {"prefactor_THz": 14.0, "log10_of_the_rate_per_second": {"r²SCAN": 2.4, "HSE06": 1.6, "DD-PBE0": 1.6, "HISS": 0.9, "HSE06, relaxed": 1.5}, "range_in_decades": 1.4}, "250 °C": {"prefactor_THz": 13.0, "log10_of_the_rate_per_second": {"r²SCAN": 5.4, "HSE06": 4.9, "DD-PBE0": 4.9, "HISS": 4.4, "HSE06, relaxed": 4.8}, "range_in_decades": 1.0}, "400 °C": {"prefactor_THz": 13.0, "log10_of_the_rate_per_second": {"r²SCAN": 7.1, "HSE06": 6.7, "DD-PBE0": 6.7, "HISS": 6.4, "HSE06, relaxed": 6.7}, "range_in_decades": 0.8}}}]}, {"charge": "0", "start": {"vacant_O_site_in_the_perfect_film": {"its_metals_(and_how_many_O_each_has)": "Zn at 1.87 Å (4 O), Zn at 1.95 Å (4 O), In at 2.03 Å (5 O)", "Bader_charge_e": -1.24, "electron's_potential_energy_over_the_mean_at_O_eV": 0.32}, "trapped_electrons": {"of_the_highest_filled_level": "In with 4 O has 20% (and gains 0.66 e), Zn with 3 O has 18% (and gains 0.40 e)", "closest_of_those_metals": "In–Zn at 2.55 Å, against 3.12 in the perfect film"}}, "search": "12 relaxations at neighbouring places, 13 NEBs and 10 saddles", "ionising": "It can give electrons to the conduction band. In r²SCAN the lowest such way found has its top 0.44 eV over the start. That is only an upper bound, and has no rate, since the band lies well over its true edge at this k-point. That way is lower than any hop that was found at this charge, so in r²SCAN it would probably ionise first.", "hops": [{"hop": "the vacancy moves", "saddles_on_the_way": 1, "film's_change": {"furthest_move": "O by 3.31 Å", "move_over_0.5_Å": "1 O and 1 Zn", "bonds_broken": "1 In–O and 2 Zn–O", "bonds_made": "1 In–O and 1 Zn–O"}, "saddle": {"its_unstable_mode_moves_most": "O", "moving_O's_metals": "Zn at 1.95 Å (3 O), In at 2.04 Å (5 O), Zn at 2.07 Å (4 O), Zn at 2.47 Å (4 O)", "atoms_within_3.5_Å_of_the_moving_O_xyz": "O 0.00 0.00 0.00; Zn 0.16 -0.69 -1.82; In 1.05 -1.16 1.31; Zn -0.46 1.85 -0.80; Zn -2.40 0.20 0.51; O 0.17 1.04 -2.53; O 2.48 0.75 1.57; O -2.31 2.02 -0.33; Zn 2.49 1.89 0.04; O -0.45 -2.88 1.24; O 1.01 3.08 -0.44; O -2.13 0.80 2.35; In -1.76 -2.72 -0.49; O -0.24 -2.42 -2.26; O 0.62 -0.63 3.22; Zn -2.69 -0.86 -2.00", "imaginary_wavenumber_cm⁻¹": 56}, "end": {"trapped_electrons": {"of_the_highest_filled_level": "In with 5 O has 13% (and gains 0.53 e), Zn with 3 O has 12% (and gains 0.30 e), Zn with 3 O has 12% (and gains 0.32 e)", "closest_of_those_metals": "In–Zn at 2.58 Å, against 2.86 in the perfect film"}, "metals_about_the_emptied_site": "InZn3"}, "end_over_the_start_eV": {"r²SCAN": 0.97, "HSE06": 0.98, "DD-PBE0": 0.99, "HISS": 1.1}, "barrier_eV": {"r²SCAN": 1.4, "HSE06": 1.5, "DD-PBE0": 1.51, "HISS": 1.74}, "barrier's_range_across_methods": {"eV": 0.34, "percent_of_their_mean": 22}, "zero-point_change_eV": -0.05, "rates": {"100 °C": {"prefactor_THz": 98.0, "log10_of_the_rate_per_second": {"HSE06": -6.2, "DD-PBE0": -6.4, "HISS": -9.5}, "range_in_decades": 3.3}, "250 °C": {"prefactor_THz": 85.0, "log10_of_the_rate_per_second": {"HSE06": -0.5, "DD-PBE0": -0.6, "HISS": -2.9}, "range_in_decades": 2.4}, "400 °C": {"prefactor_THz": 80.0, "log10_of_the_rate_per_second": {"HSE06": 2.7, "DD-PBE0": 2.6, "HISS": 0.9}, "range_in_decades": 1.8}}, "notes": ["At the saddle, in r²SCAN, the highest filled level lies over the conduction edge or within 0.3 eV of it, so in a larger cell the band may take its electrons.", "At the saddle, a run in relaxed HSE06 failed."]}], "notes": ["At the start, relaxing in HSE06 led to another structure, with a move of 0.6 Å, so that has no value."]}], "note_on_the_runs": "A run of rough relaxations has up to four, with the time of all and the steps of the longest.", "run_times": ["rough r²SCAN relaxations of a search, in our DFT code, 6 runs (161 atoms): 230 to 491 s each on 8 vCPUs (AMD EPYC).", "rough r²SCAN bands, with their saddles and descents, in our DFT code, 50 runs (161 atoms): 114 to 2,117 s each on 8 vCPUs (AMD EPYC, Intel Xeon).", "r²SCAN saddle search and single point, in our DFT code, 4 runs (161 atoms): 201 to 631 s each on 8 vCPUs (AMD EPYC, Intel Xeon).", "single points in HSE06, DD-PBE0, HISS, with the search for lower states, in our DFT code, 6 runs (161 atoms): 35 to 46 s each on one H200.", "HSE06 saddle search and single point, in our DFT code, 3 runs (161 atoms): 25 to 44 s each on one H200.", "r²SCAN relaxation and single point, in our DFT code, 5 runs (161 atoms): 164 to 247 s each on 8 vCPUs (AMD EPYC, Intel Xeon).", "HSE06 relaxation and single point, in our DFT code, 3 runs (161 atoms): 19 to 24 s each on one H200.", "the whole cell's rough r²SCAN force constants, by finite differences, in our DFT code, 4 runs (161 atoms): 143 to 169 s each on one H200.", "single points in HSE06, DD-PBE0, HISS, with the search for lower states, in our DFT code, 2 runs (161 atoms): 42 to 97 s each on one H100.", "HSE06 relaxation and single point, in our DFT code (161 atoms): 21 s on one H100.", "the whole cell's rough r²SCAN force constants, by finite differences, in our DFT code, 5 runs (161 atoms): 159 to 215 s each on one H100.", "single points in r²SCAN, HSE06, DD-PBE0, HISS, with the search for lower states, in our DFT code, 5 runs (161 atoms): 39 to 45 s each on one H100."]}